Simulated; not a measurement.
{"material": "I4/mcm TlInSe₂(100) on P2/c YTaO₄(010)", "family": "junctions of semiconductors and insulators", "design": {"substrate": "YTaO4", "film": "TlInSe2", "fit": 1}, "method": "One abrupt interface between two stoichiometric slabs in vacuum, at 0 K, with the film strained to the substrate. Indices are on the axes of each space group's standard setting. Each crystal was relaxed beforehand in r²SCAN+rVV10 in VASP. The learned potential PET-MAD ranked its faces and endings, and with D3 chose the arrangement, and but for magnetic metals and some other magnets set the film's thinning and inner displacements and each slab's far face, which DFT holds as they are. r²SCAN+rVV10 in our DFT code (PAW, 480 eV, dipole correction) relaxed up to 6 Å on each side of the interface, and the same atoms of each slab alone, for up to three pairs of endings. The values are those of the pair with the highest work of separation less the cost of its two cuts, which is the potential's less what the bare slabs gain in DFT. Band edges are those of the unstrained bulk crystals in HSE06, plus any spin–orbit shift, lined up by the atoms' potentials in each slab's middle, and followed to the interface along any field there. The spin–orbit shifts of TlInSe₂ are HSE06's own, on that build. They're how far the whole zone's edges move, against the mean potential, when the coupling is turned on. The spin–orbit shifts of YTaO₄ are from r²SCAN in VASP.", "check_against_measurements": {"summary": "The valence offsets were compared with published measurements on 103 pairs, whatever face was measured, and the conduction offsets on 40, many of them derived from measured gaps. They were 0.91 and 0.93 eV off (root mean square). Half of the valence offsets were within 0.38 eV, but 19 missed by over 1 eV, and the worst by 3.9 eV. Sorted afterwards, those with a face that is said to be made neutral by a partly filled plane, or with a warning of a field, did no better than predicting no change, and those with a gap of over 6 eV were about 1.2 eV off. The work and the dipole are unchecked. About a fifth of the library was added after this comparison: most of its magnets, ordered alloys and semimetals, every crystal of over 24 atoms, and those with Pr, Nd or a noble gas.", "properties": {"valence offset": {"bar": "missed, with a mean error in a change of 0.92 eV, against a bar of 0.35 and 1.76 for predicting no change", "least_change_taken_as_resolved": "0.95 eV"}, "conduction offset": {"bar": "missed, with a mean error in a change of 0.70 eV, against a bar of 0.35 and 1.42 for predicting no change", "least_change_taken_as_resolved": "0.95 eV"}}}, "warnings": ["Nothing tests how far the two crystals would react in time, or whether this interface could be grown. Other faces, endings or oxygen contents can give very different values."], "caution": "Some of these results are doubtful; see the notes after them.", "substrate": {"formula": "YTaO4", "space_group": "P2/c", "lattice_lengths_A": [5.108, 5.432, 5.293], "face": "(010)", "cells_in_the_ending": 1, "outer_planes_before_relaxing": "O₂, Y at 0.8 Å, Ta at 1.2 Å, O₂ at 1.9 Å", "on_the_relaxed_bare_face": "each element's outermost atom lies at a depth of 0.0 Å for O, 0.9 Å for Y and 1.1 Å for Ta", "hse06_gap_eV": 5.63, "r2scan_rvv10_gap_without_spin_orbit_coupling_eV": 4.56, "spin_orbit_coupling_included": true, "bare_ionisation_energy_eV": 8.67, "bare_electron_affinity_eV": 3.04}, "film": {"formula": "TlInSe2", "space_group": "I4/mcm", "lattice_lengths_A": [8.07, 8.07, 6.866], "face": "(100)", "cells_in_the_ending": 1, "outer_planes_before_relaxing": "Se₂, Tl₂In₂ at 1.4 Å, Se₂ at 2.8 Å", "on_the_relaxed_bare_face": "each element's outermost atom lies at a depth of 0.0 Å for Se, 1.3 Å for In and 1.4 Å for Tl", "note": "The lattice lengths are the unstrained crystal's, and the bare levels the strained film's.", "hse06_gap_eV": 0.9, "r2scan_rvv10_gap_without_spin_orbit_coupling_eV": 0.93, "spin_orbit_coupling_included": true, "bare_ionisation_energy_eV": 5.74, "bare_electron_affinity_eV": 4.85}, "fit": "1 cell of TlInSe₂(100) on 2 of YTaO₄(010), with [001] along [101], in 53.7 Å² and 144 atoms; the film is strained by +1.4% and −4.4% in the plane and +1.5% along its normal", "values": {"valence_offset_eV": 3.1, "conduction_offset_eV": -1.63, "work_of_separation_J_per_m2": 0.47, "shortest_distance_across_A": 2.8, "interface_dipole_eV": 0.18, "alignment": "straddling (type I), with the lower conduction edge in TlInSe₂ and the higher valence edge in TlInSe₂"}, "standard_errors": {}, "definitions": {"valence_offset_eV": "The film's valence edge less the substrate's.", "conduction_offset_eV": "The film's conduction edge less the substrate's.", "work_of_separation_J_per_m2": "The energy to part the interface into two relaxed slabs, with the film still strained.", "shortest_distance_across_A": "The shortest distance between an atom of the substrate and one of the film.", "interface_dipole_eV": "How far joining raises the film's levels against the substrate's, from where a common vacuum level puts them."}, "search": ["the learned potential PET-MAD, with D3's dispersion, relaxed 32 placings, and has a work of separation of 0.51 J/m² for this one", "YTaO₄ ends, before relaxing and in one cell of its face, in O₂, Y at 0.8 Å, Ta at 1.2 Å, O₂ at 1.9 Å", "TlInSe₂ ends, before relaxing and in one cell of its face, in Se₂, Tl₂In₂ at 1.4 Å, Se₂ at 2.8 Å"], "other_endings": [], "bonding": "shortest distance across 2.80 Å (Tl–O, the film's atom first); contacts within 1.17 times their covalent radii and 0.7 Å of both atoms' shortest: Se–Y 3.7 per nm² at 2.97 Å", "structure": {"cell_A": [[-4.507, 5.258, 0.0], [-5.71, -5.258, 0.0], [0.0, 0.0, 60.48]], "symbols": "O O Y Ta O O O O Ta Y O O O O Y Ta O O O O Ta Y O O O O Y Ta O O O O Ta Y O O O O Y Ta O O O O Ta Y O O O O Y Ta O O O O Ta Y O O O O Y Ta O O O O Ta Y O O O O Y Ta O O O O Ta Y O O O O Y Ta O O O O Ta Y O O Se Se Tl Tl In In Se Se Se Se Tl Tl In In Se Se Se Se Tl Tl In In Se Se Se Se Tl Tl In In Se Se Se Se Tl Tl In In Se Se Se Se Tl Tl In In Se Se", "substrate_atoms": 96, "positions_from_the_learned_potential_A": [[-3.38, 2.41, 7.24], [-1.43, 0.23, 7.24], [-5.26, -1.31, 8.2], [-2.41, 1.32, 8.36], [-3.77, 0.08, 9.1], [-6.75, -2.71, 9.1], [-6.49, -0.06, 9.91], [-3.43, 2.69, 9.91], [-7.81, -1.31, 10.6], [-5.56, -3.94, 10.95], [-6.64, -2.13, 11.79], [-8.99, -0.5, 11.79], [-3.59, 2.11, 12.69], [-1.22, 0.52, 12.69], [-5.26, -1.31, 13.52], [-2.4, 1.31, 13.9], [-3.74, 0.04, 14.63], [-6.78, -2.67, 14.63], [-6.48, -0.04, 15.3], [-3.43, 2.67, 15.3], [-7.81, -1.31, 16.02], [-5.56, -3.94, 16.41], [-6.63, -2.11, 17.23], [-8.99, -0.52, 17.23], [-3.59, 2.11, 18.12], [-1.22, 0.52, 18.12], [-5.26, -1.31, 18.95], [-2.4, 1.31, 19.34], [-3.74, 0.04, 20.06], [-6.78, -2.67, 20.06], [-6.48, -0.04, 20.73], [-3.43, 2.67, 20.73], [-7.81, -1.31, 21.45], [-5.56, -3.94, 21.84], [-6.63, -2.11, 22.67], [-8.99, -0.52, 22.67], [-3.57, 2.13, 23.6], [-1.23, 0.5, 23.6], [-5.26, -1.31, 24.38], [-2.4, 1.31, 24.78], [-3.73, 0.06, 25.47], [-6.79, -2.69, 25.48], [-6.42, -0.06, 26.19], [-3.45, 2.7, 26.32], [-7.75, -1.29, 26.96], [-5.55, -3.98, 27.2], [-6.64, -2.22, 28.11], [-8.61, -0.16, 28.11], [-3.98, -2.85, 7.24], [-6.53, 0.23, 7.24], [-4.66, 3.95, 8.2], [-7.51, 1.32, 8.36], [-8.88, 0.08, 9.1], [-6.15, 2.55, 9.1], [-1.38, -0.06, 9.91], [-4.03, -2.57, 9.91], [-2.71, -1.31, 10.6], [-4.96, 1.32, 10.95], [-6.04, 3.13, 11.79], [-3.88, -0.5, 11.79], [-4.19, -3.15, 12.69], [-6.33, 0.52, 12.69], [-4.66, 3.94, 13.52], [-7.51, 1.31, 13.9], [-8.84, 0.04, 14.63], [-6.18, 2.59, 14.63], [-1.37, -0.04, 15.3], [-4.04, -2.59, 15.3], [-2.7, -1.31, 16.02], [-4.96, 1.31, 16.41], [-6.03, 3.15, 17.23], [-3.89, -0.52, 17.23], [-4.19, -3.15, 18.12], [-6.33, 0.52, 18.12], [-4.66, 3.94, 18.95], [-7.51, 1.31, 19.34], [-8.84, 0.04, 20.06], [-6.18, 2.59, 20.06], [-1.37, -0.04, 20.73], [-4.04, -2.59, 20.73], [-2.7, -1.31, 21.45], [-4.96, 1.31, 21.84], [-6.03, 3.15, 22.67], [-3.89, -0.52, 22.67], [-4.18, -3.14, 23.55], [-6.34, 0.51, 23.56], [-4.66, 3.94, 24.4], [-7.51, 1.31, 24.74], [-8.83, 0.03, 25.46], [-6.2, 2.59, 25.46], [-1.36, -0.08, 26.32], [-4.1, -2.58, 26.19], [-2.77, -1.34, 26.96], [-4.97, 1.35, 27.2], [-6.41, 2.79, 28.11], [-3.87, -0.41, 28.11], [-7.43, -0.94, 53.23], [-3.1, -1.73, 53.24], [-2.43, 1.33, 51.78], [-4.7, 3.94, 51.67], [-5.26, -1.32, 51.87], [-7.52, 1.3, 51.93], [-5.38, 0.89, 50.43], [-5.16, -3.55, 50.44], [-2.3, -0.93, 49.15], [-8.24, -1.73, 49.16], [-7.53, 1.3, 47.8], [-5.28, -1.32, 47.7], [-4.67, 3.93, 47.7], [-2.41, 1.3, 47.8], [-5.99, -4.36, 46.32], [-4.54, 1.69, 46.32], [-7.4, -0.93, 45.08], [-3.15, -1.73, 45.08], [-2.42, 1.3, 43.7], [-4.68, 3.93, 43.61], [-5.27, -1.33, 43.6], [-7.52, 1.3, 43.7], [-5.39, 0.9, 42.22], [-5.14, -3.56, 42.23], [-2.29, -0.93, 40.98], [-8.25, -1.73, 40.99], [-7.53, 1.3, 39.61], [-5.28, -1.32, 39.51], [-4.67, 3.93, 39.51], [-2.41, 1.3, 39.61], [-5.99, -4.36, 38.13], [-4.54, 1.69, 38.14], [-7.4, -0.93, 36.89], [-3.15, -1.73, 36.89], [-2.42, 1.3, 35.51], [-4.68, 3.93, 35.42], [-5.27, -1.33, 35.41], [-7.52, 1.3, 35.51], [-5.4, 0.9, 34.05], [-5.14, -3.56, 34.05], [-2.38, -0.97, 32.83], [-8.16, -1.69, 32.83], [-7.53, 1.31, 31.55], [-5.28, -1.32, 30.34], [-4.67, 3.93, 31.51], [-2.42, 1.3, 31.53], [-6.03, -4.43, 30.12], [-4.51, 1.77, 30.13]], "relaxed_positions_A": [[-3.38, 2.41, 7.24], [-1.43, 0.23, 7.24], [-5.26, -1.31, 8.2], [-2.41, 1.32, 8.36], [-3.77, 0.08, 9.1], [-6.75, -2.71, 9.1], [-6.49, -0.06, 9.91], [-3.43, 2.69, 9.91], [-7.81, -1.31, 10.6], [-5.56, -3.94, 10.95], [-6.64, -2.13, 11.79], [-8.99, -0.5, 11.79], [-3.59, 2.11, 12.69], [-1.22, 0.52, 12.69], [-5.26, -1.31, 13.52], [-2.4, 1.31, 13.9], [-3.74, 0.04, 14.63], [-6.78, -2.67, 14.63], [-6.48, -0.04, 15.3], [-3.43, 2.67, 15.3], [-7.81, -1.31, 16.02], [-5.56, -3.94, 16.41], [-6.63, -2.11, 17.23], [-8.99, -0.52, 17.23], [-3.59, 2.11, 18.12], [-1.22, 0.52, 18.12], [-5.26, -1.31, 18.95], [-2.4, 1.31, 19.34], [-3.74, 0.04, 20.06], [-6.78, -2.67, 20.06], [-6.48, -0.04, 20.73], [-3.43, 2.67, 20.73], [-7.81, -1.31, 21.45], [-5.56, -3.94, 21.84], [-6.63, -2.11, 22.67], [-8.99, -0.52, 22.67], [-3.57, 2.13, 23.6], [-1.24, 0.5, 23.6], [-5.26, -1.31, 24.39], [-2.4, 1.31, 24.79], [-3.73, 0.05, 25.47], [-6.79, -2.68, 25.47], [-6.42, -0.04, 26.18], [-3.45, 2.69, 26.32], [-7.75, -1.28, 26.96], [-5.55, -3.96, 27.21], [-6.63, -2.2, 28.1], [-8.59, -0.14, 28.1], [-3.98, -2.85, 7.24], [-6.53, 0.23, 7.24], [-4.66, 3.95, 8.2], [-7.51, 1.32, 8.36], [-8.88, 0.08, 9.1], [-6.15, 2.55, 9.1], [-1.38, -0.06, 9.91], [-4.03, -2.57, 9.91], [-2.71, -1.31, 10.6], [-4.96, 1.32, 10.95], [-6.04, 3.13, 11.79], [-3.88, -0.5, 11.79], [-4.19, -3.15, 12.69], [-6.33, 0.52, 12.69], [-4.66, 3.94, 13.52], [-7.51, 1.31, 13.9], [-8.84, 0.04, 14.63], [-6.18, 2.59, 14.63], [-1.37, -0.04, 15.3], [-4.04, -2.59, 15.3], [-2.7, -1.31, 16.02], [-4.96, 1.31, 16.41], [-6.03, 3.15, 17.23], [-3.89, -0.52, 17.23], [-4.19, -3.15, 18.12], [-6.33, 0.52, 18.12], [-4.66, 3.94, 18.95], [-7.51, 1.31, 19.34], [-8.84, 0.04, 20.06], [-6.18, 2.59, 20.06], [-1.37, -0.04, 20.73], [-4.04, -2.59, 20.73], [-2.7, -1.31, 21.45], [-4.96, 1.31, 21.84], [-6.03, 3.15, 22.67], [-3.89, -0.52, 22.67], [-4.18, -3.14, 23.55], [-6.34, 0.51, 23.55], [-4.66, 3.94, 24.41], [-7.51, 1.31, 24.75], [-8.83, 0.03, 25.45], [-6.19, 2.6, 25.45], [-1.36, -0.06, 26.32], [-4.09, -2.59, 26.17], [-2.76, -1.35, 26.96], [-4.97, 1.33, 27.21], [-6.43, 2.77, 28.1], [-3.89, -0.43, 28.1], [-7.43, -0.93, 53.2], [-3.1, -1.72, 53.21], [-2.42, 1.34, 51.75], [-4.69, 3.95, 51.64], [-5.26, -1.31, 51.84], [-7.52, 1.31, 51.9], [-5.37, 0.9, 50.4], [-5.16, -3.54, 50.41], [-2.3, -0.92, 49.12], [-8.24, -1.73, 49.13], [-7.53, 1.31, 47.76], [-5.28, -1.32, 47.67], [-4.67, 3.93, 47.67], [-2.41, 1.31, 47.77], [-5.99, -4.35, 46.29], [-4.54, 1.7, 46.29], [-7.4, -0.92, 45.05], [-3.14, -1.72, 45.05], [-2.42, 1.31, 43.67], [-4.67, 3.94, 43.58], [-5.27, -1.32, 43.57], [-7.52, 1.31, 43.67], [-5.39, 0.91, 42.19], [-5.14, -3.56, 42.2], [-2.29, -0.92, 40.95], [-8.25, -1.72, 40.96], [-7.53, 1.31, 39.58], [-5.28, -1.32, 39.48], [-4.67, 3.93, 39.48], [-2.41, 1.31, 39.58], [-5.99, -4.35, 38.1], [-4.54, 1.7, 38.1], [-7.4, -0.92, 36.86], [-3.14, -1.72, 36.86], [-2.42, 1.31, 35.48], [-4.67, 3.94, 35.39], [-5.27, -1.32, 35.38], [-7.52, 1.31, 35.48], [-5.4, 0.9, 34.0], [-5.14, -3.55, 34.0], [-2.39, -0.97, 32.82], [-8.15, -1.68, 32.82], [-7.52, 1.31, 31.52], [-5.27, -1.32, 30.39], [-4.67, 3.94, 31.51], [-2.41, 1.31, 31.54], [-6.05, -4.43, 30.1], [-4.49, 1.78, 30.11]], "largest_force_eV_per_A": 0.043}, "notes_on_the_results": {"warnings": ["The comparison with measurements had no search of the whole zone, and took every spin–orbit shift from r²SCAN, so it doesn't test how the edges of TlInSe₂ are found here."]}, "run_times": ["structure search with the learned potential PET-MAD and D3 (144 atoms): 229 s on 16 vCPUs (AMD EPYC).", "r²SCAN+rVV10 potentials and edges of a bulk crystal in our DFT code, 2 runs (8 to 12 atoms): 4 to 6 s each on 16 vCPUs (AMD EPYC).", "HSE06 band edges of a bulk crystal in our DFT code, 2 runs (8 to 12 atoms): 12 to 34 s each on 16 vCPUs (AMD EPYC, Intel Xeon).", "r²SCAN+rVV10 relaxation of a slab in our DFT code, 3 runs (48 to 144 atoms): 72 to 610 s each on 16 vCPUs (Intel Xeon).", "r²SCAN+rVV10 single point of a slab in our DFT code, 3 runs (48 to 144 atoms): 40 to 362 s each on 16 vCPUs (AMD EPYC, Intel Xeon).", "HSE06 band edges of YTaO₄, at listed points and over the zone, in our DFT code (12 atoms): 19 s on 16 vCPUs (Intel Xeon).", "HSE06 band edges of TlInSe₂, at listed points and over the zone, in our DFT code (8 atoms): 14 s on 16 vCPUs (AMD EPYC).", "HSE06 band edges of TlInSe₂ over the zone, without and with spin–orbit coupling, each started from r²SCAN, in our DFT code (8 atoms): 82 s on 16 vCPUs (Intel Xeon)."]}